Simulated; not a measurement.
{"title": "Diffusion of S through NiSi₂, as an interstitial", "series": ["Light impurities in NiSi₂, between the sites", "S in silicides, between the sites"], "method": "Plane-wave PAW DFT in VASP 6.6.1, in a neutral periodic cell of the ideal crystal, of fixed size, with no spin–orbit coupling. The supercells have no spin, though PBEsol tested the guest's main structures for a moment. The learned potentials PET-MAD-S 1.6 and PET-OMat-S 1.0 proposed structures and shaped the optimiser's steps, and give none of the values. r²SCAN relaxed them with quicker settings: a coarse 2×2×2 k-mesh, a smearing of 0.2 eV, a cutoff of 400 eV, and softer PAW datasets, some with fewer semicore shells. Those also gave the guest's force constants, by central differences with the host held still. Its final energies are single points at 500 eV, with the recommended or harder datasets, on a 4×4×4 mesh in the coarse mesh's density (Harris's energy), extrapolated from a smearing of 0.1 eV to none. For those each structure was given any symmetry that it had within 0.1 Å, and stretched to those datasets' lattice, which was relaxed at 800 eV. r²SCAN+rVV10, PBEsol and RPBE gave single points at those structures on the coarse mesh, stretched to each one's own lattice (for r²SCAN+rVV10 only to first order, by the pressure), and take r²SCAN's correction for the mesh and its force constants. Each relaxed its own gases and elements.", "search": "Between them the potentials found 9 forms and tried 78 paths. r²SCAN's runs on those that could matter numbered 12 for single points, 2 for relaxations and 8 for searches for saddles. Each new saddle that converged was followed down to its ends. Twenty random cases were searched again, harder and from another seed but with the same potentials. They gave no path that was over 0.02 eV (1%) lower. The guest may push out a host atom that stays near, but the crystal has no other defect. In a real film, grain boundaries are often much faster than the lattice.", "definitions": "A migration barrier is the highest saddle of the lowest path found on which the guest can travel without end in those directions, over its lowest form. Directions are on the conventional cell's three axes. The diffusivity is a lone interstitial's, from harmonic transition-state theory for each hop found, summed over the crystal's network of them. It counts only the guest's own vibrations, and leaves out the host's, tunnelling, recrossing, expansion, melting and changes of phase. The theory fails where a barrier is under a few kT, and an error of 0.1 eV is 0.75 decades at 400 °C. The activation energy and D₀ are those of the tangent to ln D against 1/kT. The permeability is the interstitials' steady flux times a film's thickness, with 1 bar of each named gas on one side and no guest on the other. It assumes a dilute solution, surfaces in equilibrium with the gases, and that no compound of the guest forms, so under a reactive gas it's only a coefficient, to be scaled down to the guest's real activity. A relaxation volume is the defect's swelling of the crystal at a fixed shape: the rise in the cell's pressure times its volume, over the bulk modulus for an even scaling of the perfect crystal. A free crystal's can differ much where the crystal is anisotropic or its atoms shift under pressure, and a small one even in sign. The strain energy is roughly what the even swelling would release, and hasn't been taken off.", "known_errors": "We found no sound measurement for this sort of guest and host, so these values are unchecked. In tests, a still finer mesh moved barriers by up to 0.04 eV (3%) in eight cases, harder datasets at 600 eV by up to 0.01 eV (1%) in six, and a self-consistent density by as much in five. The fine mesh's own correction can be 0.2 eV (about 10%), so the path that the coarse one chose may not be quite the lowest. The cell's size wasn't tested. Relaxation volumes come from the coarse mesh, and were up to 12% off for five interstitials, and probably about 20% for copper's vacancy, though one doubtful test gave 50%. A hop that seemed to lie well under the highest had only one single point, which can miss its top.", "host": {"name": "NiSi₂", "structure": "fluorite", "space_group": "Fm-3m (225)", "r²SCAN lattice constants, Å": [5.385, 5.385, 5.385], "r²SCAN bulk modulus, under a uniform stretch with no relaxation, GPa": 159, "supercell": "192 sites, about 15 Å or more from their images", "formation energy, eV per atom": {"r²SCAN": -0.35, "r²SCAN+rVV10": -0.36, "PBEsol": -0.45, "RPBE": -0.31}, "r²SCAN mean Bader charges, e": {"Ni": -1.01, "Si": 0.51}}, "traps": "In r²SCAN, the Ni vacancy binds this guest by 2.20 eV. That vacancy isn't a plain one: with the guest a host atom takes another element's site. In r²SCAN, the Si vacancy binds this guest by 2.83 eV. With vacancies in equilibrium, r²SCAN has at most about 10^-19 of the guests as interstitials at 400 °C. So a measured diffusivity would be that much lower, unless the guest moves faster with vacancies, which wasn't calculated. Such traps lower the effective diffusivity, but not the steady permeation by interstitials.", "values": {"migration barrier in all three dimensions, eV": {"static": {"r²SCAN": 0.6, "r²SCAN+rVV10": 0.6, "PBEsol": 0.49, "RPBE": 0.45}, "with zero-point energies": {"r²SCAN": 0.58, "r²SCAN+rVV10": 0.57, "PBEsol": 0.48, "RPBE": 0.43}}, "agreement": "r²SCAN, r²SCAN+rVV10, PBEsol and RPBE put the lowest static barrier from 0.45 to 0.60 eV, a spread of 25% of r²SCAN's value.", "diffusivity": {"log₁₀ D, with D in m²/s": {"100 °C": {"r²SCAN": -14.3, "r²SCAN+rVV10": -14.3, "PBEsol": -13.5, "RPBE": -12.7}, "400 °C": {"r²SCAN": -10.8, "r²SCAN+rVV10": -10.8, "PBEsol": -10.6, "RPBE": -10.1}, "800 °C": {"r²SCAN": -9.3, "r²SCAN+rVV10": -9.4, "PBEsol": -9.3, "RPBE": -9.0}}, "activation energy at 400 °C, eV": {"r²SCAN": 0.56, "r²SCAN+rVV10": 0.55, "PBEsol": 0.47, "RPBE": 0.41}, "log₁₀ D₀ at 400 °C, with D₀ in m²/s": {"r²SCAN": -6.6, "r²SCAN+rVV10": -6.7, "PBEsol": -7.1, "RPBE": -7.1}}, "log₁₀ of the permeability, in atoms m⁻¹ s⁻¹": {"under S₂": {"100 °C": {"r²SCAN": -35.8, "r²SCAN+rVV10": -33.9, "PBEsol": -24.6, "RPBE": -28.8}, "400 °C": {"r²SCAN": -11.8, "r²SCAN+rVV10": -10.7, "PBEsol": -5.8, "RPBE": -8.1}, "800 °C": {"r²SCAN": -0.7, "r²SCAN+rVV10": 0.0, "PBEsol": 2.9, "RPBE": 1.5}}, "under H₂S and H₂": {"100 °C": {"r²SCAN": -43.8, "r²SCAN+rVV10": -41.8, "PBEsol": -34.6, "RPBE": -36.1}, "400 °C": {"r²SCAN": -15.1, "r²SCAN+rVV10": -14.0, "PBEsol": -10.3, "RPBE": -11.1}, "800 °C": {"r²SCAN": -1.8, "r²SCAN+rVV10": -1.2, "PBEsol": 1.1, "RPBE": 0.5}}}}, "the lowest form, in r²SCAN": {"form": "The guest lies 1.57 Å from the nearest site, which is one of Si.", "guest's nearest atoms' distances, Å": {"Ni": [2.06], "Si": [2.09, 2.09, 2.53, 2.53]}, "guest's Bader charge, e": -1.4, "guest's Bader volume, Å³": 16.9, "quanta of the guest's vibrations, meV": [33, 54, 55], "relaxation volume, Å³": 24.9, "strain energy of the fixed cell, eV": 0.12, "atoms around the guest (x y z from it, Å)": "Ni -0.89 0.00 1.86; Si 1.19 -1.71 -0.16; Si 1.19 1.71 -0.16; Si -2.05 1.45 0.30; Si -2.05 -1.45 0.30; Ni 2.39 0.00 -1.34; Si 0.84 -1.40 -2.55; Si 0.84 1.40 -2.55; Ni -0.58 -2.80 -1.14; Ni -0.58 2.80 -1.14; Si 0.71 1.33 2.94; Si 0.71 -1.33 2.94; Si -1.89 -1.34 -2.41; Si -1.89 1.34 -2.41; Ni -3.29 0.00 -1.07"}, "the highest saddle for travel in all three dimensions, in r²SCAN": {"on a hop in which": "an atom of Si moves 1.14 Å and an atom of Si moves 1.14 Å", "form": "The guest lies 1.55 Å from the nearest site, which is one of Si. Sites with no atom of their own within 0.7 Å: Si (1.6 Å from the guest), Si (1.6 Å from the guest). An atom of Si (2.1 Å from the guest) lies off the sites, or shares one. An atom of Si (2.1 Å from the guest) lies off the sites, or shares one.", "guest's nearest atoms' distances, Å": {"Si": [2.07, 2.07, 2.68, 2.68], "Ni": [2.31, 2.31]}, "guest's Bader charge, e": -1.38, "guest's Bader volume, Å³": 16.6, "quanta of the guest's vibrations across the path, meV": [38, 57], "relaxation volume, Å³": 25.0, "strain energy of the fixed cell, eV": 0.12, "atoms around the guest (x y z from it, Å)": "Si 0.20 -1.82 0.97; Si 0.97 1.82 0.20; Ni -1.02 -0.08 2.06; Ni 2.06 0.08 -1.02; Si -2.21 1.39 0.58; Si 0.58 -1.39 -2.21; Si 0.60 1.46 -2.30; Si -2.30 -1.46 0.60; Ni -0.84 -2.81 -0.79; Ni -0.79 2.81 -0.84; Si -2.11 -1.34 -2.12; Si -2.12 1.34 -2.11"}, "path": {"about": "These hops can be repeated without end, with any steps between forms that differ by under 0.35 Å, which are taken to have no barrier and aren't listed. Energies here are r²SCAN's with the quicker settings, which can be 0.1 eV or more off, over form A, which is the lowest. A form with no energy wasn't fully relaxed in DFT, and its shape may be a learned potential's.", "forms": {"A": {"energy, eV": 0.0, "form": "The guest lies 1.57 Å from the nearest site, which is one of Si.", "guest's nearest atoms' distances, Å": {"Ni": [2.06], "Si": [2.09, 2.09, 2.53, 2.53]}}}, "hops": [{"from": "A", "to": "A", "in which": "the guest moves 0.81 Å", "top, eV": 0.28}, {"from": "A", "to": "A", "in which": "the guest moves 1.42 Å", "top, eV": 0.42}, {"from": "A", "to": "A", "in which": "an atom of Si moves 1.14 Å and an atom of Si moves 1.14 Å", "top, eV": 0.61}]}, "run_times": ["a perfect crystal, relaxed in r²SCAN in VASP, 4 runs (1 to 3 atoms): 63 to 167 s each on 32 vCPUs (AMD EPYC, Intel Xeon).", "a perfect crystal, relaxed in PBEsol in VASP, 3 runs (1 to 3 atoms): 35 to 43 s each on 32 vCPUs (AMD EPYC, Intel Xeon).", "a perfect crystal, relaxed in RPBE in VASP, 3 runs (1 to 3 atoms): 33 to 74 s each on 32 vCPUs (AMD EPYC, Intel Xeon).", "a perfect crystal, relaxed in r²SCAN+rVV10 in VASP, 3 runs (1 to 3 atoms): 77 to 194 s each on 32 vCPUs (AMD EPYC, Intel Xeon).", "a reference gas, relaxed in r²SCAN in VASP, with its vibrations, 3 runs (2 to 3 atoms): 197 to 384 s each on 16 vCPUs (AMD EPYC).", "a reference gas, relaxed in PBEsol in VASP, with its vibrations, 3 runs (2 to 3 atoms): 159 to 232 s each on 16 vCPUs (AMD EPYC).", "a reference gas, relaxed in RPBE in VASP, with its vibrations, 3 runs (2 to 3 atoms): 90 to 222 s each on 16 vCPUs (AMD EPYC, Intel Xeon).", "a reference gas, relaxed in r²SCAN+rVV10 in VASP, with its vibrations, 3 runs (2 to 3 atoms): 550 to 1,131 s each on 16 vCPUs (AMD EPYC, Intel Xeon).", "single points in r²SCAN and r²SCAN+rVV10 in VASP, with Bader charges by critic2, and r²SCAN's levels on the fine mesh, 4 runs (192 to 193 atoms): 6,162 to 15,862 s each on 32 vCPUs (AMD EPYC, Intel Xeon).", "a PBEsol single point in VASP, on the coarse mesh, 4 runs (192 to 193 atoms): 1,613 to 5,030 s each on 16 vCPUs (AMD EPYC, Intel Xeon).", "a RPBE single point in VASP, on the coarse mesh, 4 runs (192 to 193 atoms): 2,372 to 4,092 s each on 16 vCPUs (AMD EPYC).", "a search with a learned potential, with no result as it ran out of memory: 37 s on 8 vCPUs (Intel Xeon).", "a search for forms and paths with the learned potential PET-MAD-S 1.6, which only proposes structures (193 atoms): 4,303 s on 32 vCPUs (AMD EPYC).", "a search for forms and paths with the learned potential PET-OMat-S 1.0, which only proposes structures (193 atoms): 2,078 s on 8 vCPUs (Intel Xeon).", "the choice of the next runs, with any further paths from the learned potential PET-MAD-S 1.6, 7 runs: 2 to 5 s each on 4 vCPUs (AMD EPYC, Intel Xeon).", "a r²SCAN single point in VASP, to screen a proposed structure, 12 runs (193 atoms): 1,781 to 8,202 s each on 16 vCPUs (AMD EPYC, Intel Xeon).", "a r²SCAN relaxation in VASP, with the guest's force constants, 2 runs (193 atoms): 6,277 to 16,460 s each on 32 vCPUs (AMD EPYC).", "a r²SCAN search for a saddle in VASP, with the guest's force constants and a descent to its ends, 6 runs (193 atoms): 7,075 to 24,737 s each on 32 vCPUs (AMD EPYC).", "a r²SCAN search for a saddle in VASP, from an elastic band, with the guest's force constants and a descent to its ends, 2 runs (193 atoms): 20,534 to 56,829 s each on 32 vCPUs (AMD EPYC).", "PBEsol single points in VASP, with and without spin, 2 runs (193 atoms): 4,221 to 5,113 s each on 16 vCPUs (AMD EPYC, Intel Xeon)."]}